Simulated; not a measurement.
{"series": "The ideal strength of fluorite-type crystals in shear on (0 0 1) along [1 1 0]", "what_changes": "the crystal", "about": "These values are gathered from the members' own records, and the series may have further members that aren't given here. A pair of members is compared in the methods that have both. The methods disagree on it if two put it in opposite orders, each by more than any stated margin, and it's otherwise too close to tell if one is within that margin. Signs are counted likewise. A percentage is null where the mean size is within the margin. Agreement between methods doesn't show that they're right.", "quantities": [{"quantity": "the peak stress, in GPa", "methods_and_checks": [{"for": ["fluorite-type CaF2", "fluorite-type SrF2", "fluorite-type BaF2", "fluorite-type CeO2"], "about": "The ideal strength is the first peak of the true stress against the engineering strain, along a path that keeps the cell's periodicity and the symmetry that the load leaves. It is an upper bound for a crystal with no defects, and real ones usually fail far below it. Each functional followed its own path in VASP 6.6.1 (a patched build), but any value of HSE06's is an estimate from a single point. On the cases calculated so far, the main method missed its check against published measurements, most of them taken from abstracts or at second hand: a crystal's lowest limit in shear differed from the stress at an indenter's first pop-in by 38% (1.9 GPa) at the median of 22 crystals, and was the higher in 12, and the order was right in 83% of the pairs whose measurements differ by over 30%."}, {"for": ["fluorite-type CoSi2", "fluorite-type NiSi2", "fluorite-type PtAl2", "fluorite-type AuAl2"], "about": "The ideal strength is the first peak of the true stress against the engineering strain, along a path that keeps the cell's periodicity and the symmetry that the load leaves. It is an upper bound for a crystal with no defects, and real ones usually fail far below it. Each functional followed its own path in VASP 6.6.1 (a patched build). On the cases calculated so far, the main method missed its check against published measurements, most of them taken from abstracts or at second hand: a crystal's lowest limit in shear differed from the stress at an indenter's first pop-in by 38% (1.9 GPa) at the median of 22 crystals, and was the higher in 12, and the order was right in 83% of the pairs whose measurements differ by over 30%."}], "members": [{"member": "fluorite-type CaF2", "note": "In r²SCAN the path becomes unstable at about 17.6% strain and 5.37 GPa, which is 85% of its highest stress, by a soft phonon at q = (0, 0, 1). Beyond that the crystal would leave this path. It may fail there, or turn into a less symmetric form that carries more, which wasn't followed.", "r2SCAN": 6.32, "PBEsol": 5.54, "RPBE": 2.96, "HSE06": 5.5}, {"member": "fluorite-type CoSi2", "note": "In r²SCAN the path becomes unstable at about 11.1% strain and 9.76 GPa, which is 33% of its highest stress, by a soft phonon at q = (0.5, 0.5, -0.5). Beyond that the crystal would leave this path. It may fail there, or turn into a less symmetric form that carries more, which wasn't followed. In r²SCAN the structure changes abruptly, or the stress dips, just past 14.0% strain and 11.0 GPa, so its highest stress may be another form's.", "PBEsol": 25.2, "RPBE": 22.7}, {"member": "fluorite-type NiSi2", "note": "In r²SCAN the path becomes unstable at about 31.2% strain and 19.0 GPa, which is 90% of its highest stress, by a long elastic wave that runs along about (-0.5, 0, 0.9) in x, y and z and moves the atoms along (0, 1, 0). Beyond that the crystal would leave this path. It may fail there, or turn into a less symmetric form that carries more, which wasn't followed.", "r2SCAN": 21.1, "PBEsol": 17.4, "RPBE": 16.3}, {"member": "fluorite-type SrF2", "note": "In r²SCAN the path becomes unstable at about 21.8% strain and 5.89 GPa, which is 93% of its highest stress, by a soft phonon at q = (0, 0, 1). Beyond that the crystal would leave this path. It may fail there, or turn into a less symmetric form that carries more, which wasn't followed.", "r2SCAN": 6.34, "PBEsol": 5.86, "RPBE": 3.59, "HSE06": 5.87}, {"member": "fluorite-type BaF2", "note": "In r²SCAN the path becomes unstable at about 23.3% strain and 4.83 GPa, which is 95% of its highest stress, by a soft phonon at q = (0, 0, 1). Beyond that the crystal would leave this path. It may fail there, or turn into a less symmetric form that carries more, which wasn't followed.", "r2SCAN": 5.08, "PBEsol": 4.93, "RPBE": 3.11, "HSE06": 5.03}, {"member": "fluorite-type CeO2", "note": "In r²SCAN the path becomes unstable at about 20.6% strain and 9.38 GPa, which is 87% of its highest stress, by a soft phonon at q = (0, 0, 1). Beyond that the crystal would leave this path. It may fail there, or turn into a less symmetric form that carries more, which wasn't followed.", "r2SCAN": 10.8, "PBEsol": 11.1, "RPBE": 6.6, "HSE06": 10.3}, {"member": "fluorite-type PtAl2", "note": "In r²SCAN the path becomes unstable at about 10.3% strain and 4.99 GPa, which is 29% of its highest stress, by a soft phonon at q = (0.5, 0.5, -0.5). Beyond that the crystal would leave this path. It may fail there, or turn into a less symmetric form that carries more, which wasn't followed.", "r2SCAN": 17.1, "PBEsol": 9.31, "RPBE": 10.6}, {"member": "fluorite-type AuAl2", "note": "In r²SCAN the path becomes unstable at about 13.7% strain and 7.75 GPa, which is 62% of its highest stress, by a long elastic wave that runs along about (-0.8, 0, 0.6) in x, y and z and moves the atoms along (0, -1, 0). Beyond that the crystal would leave this path. It may fail there, or turn into a less symmetric form that carries more, which wasn't followed.", "r2SCAN": 12.4, "PBEsol": 10.3, "RPBE": 8.88}]}, {"quantity": "the strain at the peak, in per cent", "methods_and_checks": [{"for": ["fluorite-type CaF2", "fluorite-type SrF2", "fluorite-type BaF2", "fluorite-type CeO2"], "about": "The ideal strength is the first peak of the true stress against the engineering strain, along a path that keeps the cell's periodicity and the symmetry that the load leaves. It is an upper bound for a crystal with no defects, and real ones usually fail far below it. Each functional followed its own path in VASP 6.6.1 (a patched build), but any value of HSE06's is an estimate from a single point. On the cases calculated so far, the main method missed its check against published measurements, most of them taken from abstracts or at second hand: a crystal's lowest limit in shear differed from the stress at an indenter's first pop-in by 38% (1.9 GPa) at the median of 22 crystals, and was the higher in 12, and the order was right in 83% of the pairs whose measurements differ by over 30%."}, {"for": ["fluorite-type CoSi2", "fluorite-type NiSi2", "fluorite-type PtAl2", "fluorite-type AuAl2"], "about": "The ideal strength is the first peak of the true stress against the engineering strain, along a path that keeps the cell's periodicity and the symmetry that the load leaves. It is an upper bound for a crystal with no defects, and real ones usually fail far below it. Each functional followed its own path in VASP 6.6.1 (a patched build). On the cases calculated so far, the main method missed its check against published measurements, most of them taken from abstracts or at second hand: a crystal's lowest limit in shear differed from the stress at an indenter's first pop-in by 38% (1.9 GPa) at the median of 22 crystals, and was the higher in 12, and the order was right in 83% of the pairs whose measurements differ by over 30%."}], "members": [{"member": "fluorite-type CaF2", "note": "In r²SCAN the path becomes unstable at about 17.6% strain and 5.37 GPa, which is 85% of its highest stress, by a soft phonon at q = (0, 0, 1). Beyond that the crystal would leave this path. It may fail there, or turn into a less symmetric form that carries more, which wasn't followed.", "r2SCAN": 26.1, "PBEsol": 24.5, "RPBE": 19.6}, {"member": "fluorite-type CoSi2", "note": "In r²SCAN the path becomes unstable at about 11.1% strain and 9.76 GPa, which is 33% of its highest stress, by a soft phonon at q = (0.5, 0.5, -0.5). Beyond that the crystal would leave this path. It may fail there, or turn into a less symmetric form that carries more, which wasn't followed. In r²SCAN the structure changes abruptly, or the stress dips, just past 14.0% strain and 11.0 GPa, so its highest stress may be another form's.", "PBEsol": 35.0, "RPBE": 35.0}, {"member": "fluorite-type NiSi2", "note": "In r²SCAN the path becomes unstable at about 31.2% strain and 19.0 GPa, which is 90% of its highest stress, by a long elastic wave that runs along about (-0.5, 0, 0.9) in x, y and z and moves the atoms along (0, 1, 0). Beyond that the crystal would leave this path. It may fail there, or turn into a less symmetric form that carries more, which wasn't followed.", "r2SCAN": 39.4, "PBEsol": 31.5, "RPBE": 35.9}, {"member": "fluorite-type SrF2", "note": "In r²SCAN the path becomes unstable at about 21.8% strain and 5.89 GPa, which is 93% of its highest stress, by a soft phonon at q = (0, 0, 1). Beyond that the crystal would leave this path. It may fail there, or turn into a less symmetric form that carries more, which wasn't followed.", "r2SCAN": 28.0, "PBEsol": 26.5, "RPBE": 22.8}, {"member": "fluorite-type BaF2", "note": "In r²SCAN the path becomes unstable at about 23.3% strain and 4.83 GPa, which is 95% of its highest stress, by a soft phonon at q = (0, 0, 1). Beyond that the crystal would leave this path. It may fail there, or turn into a less symmetric form that carries more, which wasn't followed.", "r2SCAN": 28.0, "PBEsol": 28.0, "RPBE": 24.5}, {"member": "fluorite-type CeO2", "note": "In r²SCAN the path becomes unstable at about 20.6% strain and 9.38 GPa, which is 87% of its highest stress, by a soft phonon at q = (0, 0, 1). Beyond that the crystal would leave this path. It may fail there, or turn into a less symmetric form that carries more, which wasn't followed.", "r2SCAN": 29.8, "PBEsol": 28.0, "RPBE": 24.5}, {"member": "fluorite-type PtAl2", "note": "In r²SCAN the path becomes unstable at about 10.3% strain and 4.99 GPa, which is 29% of its highest stress, by a soft phonon at q = (0.5, 0.5, -0.5). Beyond that the crystal would leave this path. It may fail there, or turn into a less symmetric form that carries more, which wasn't followed.", "r2SCAN": 42.0, "PBEsol": 33.2, "RPBE": 35.9}, {"member": "fluorite-type AuAl2", "note": "In r²SCAN the path becomes unstable at about 13.7% strain and 7.75 GPa, which is 62% of its highest stress, by a long elastic wave that runs along about (-0.8, 0, 0.6) in x, y and z and moves the atoms along (0, -1, 0). Beyond that the crystal would leave this path. It may fail there, or turn into a less symmetric form that carries more, which wasn't followed.", "r2SCAN": 24.5, "PBEsol": 22.6, "RPBE": 21.0}]}]}